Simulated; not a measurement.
{"material": "P4₂/mnm GeO₂(100) on R-3m KNdTe₂(10-11)", "family": "junctions of semiconductors and insulators", "design": {"substrate": "KNdTe2", "film": "GeO2", "fit": 1}, "method": "One abrupt interface between two stoichiometric slabs in vacuum, at 0 K, with the film strained to the substrate. Indices are on the axes of each space group's standard setting. Each crystal was relaxed beforehand in r²SCAN+rVV10 in VASP. The learned potential PET-MAD ranked its faces and endings, and with D3 chose the arrangement, and but for magnetic metals and some other magnets set the film's thinning and inner displacements and each slab's far face, which DFT holds as they are. r²SCAN+rVV10 in our DFT code (PAW, 480 eV, dipole correction) relaxed up to 6 Å on each side of the interface, and the same atoms of each slab alone, for up to three pairs of endings. The values are those of the pair with the highest work of separation less the cost of its two cuts, which is the potential's less what the bare slabs gain in DFT. Band edges are those of the unstrained bulk crystals in HSE06, plus any spin–orbit shift from r²SCAN in VASP, lined up by the atoms' potentials in each slab's middle, and followed to the interface along any field there.", "check_against_measurements": {"summary": "The valence offsets were compared with published measurements on 103 pairs, whatever face was measured, and the conduction offsets on 40, many of them derived from measured gaps. They were 0.91 and 0.93 eV off (root mean square). Half of the valence offsets were within 0.38 eV, but 19 missed by over 1 eV, and the worst by 3.9 eV. Sorted afterwards, those with a face that is said to be made neutral by a partly filled plane, or with a warning of a field, did no better than predicting no change, and those with a gap of over 6 eV were about 1.2 eV off. The work and the dipole are unchecked. About a fifth of the library was added after this comparison: most of its magnets, ordered alloys and semimetals, every crystal of over 24 atoms, and those with Pr, Nd or a noble gas.", "properties": {"valence offset": {"bar": "missed, with a mean error in a change of 0.92 eV, against a bar of 0.35 and 1.76 for predicting no change", "least_change_taken_as_resolved": "0.95 eV"}, "conduction offset": {"bar": "missed, with a mean error in a change of 0.70 eV, against a bar of 0.35 and 1.42 for predicting no change", "least_change_taken_as_resolved": "0.95 eV"}}}, "warnings": ["The 4f electrons of Nd are held in the core, as for a trivalent atom, by pslibrary's PAW files with an added f projector that was set by agreement with VASP.", "In real KNdTe₂, 4f levels can lie inside this gap, which may then be narrower, and neither code has them.", "Nothing tests how far the two crystals would react in time, or whether this interface could be grown. Other faces, endings or oxygen contents can give very different values."], "caution": "Some of these results are doubtful; see the notes after them.", "substrate": {"formula": "KNdTe2", "space_group": "R-3m", "lattice_lengths_A": [4.596, 4.596, 24.346], "face": "(10-11)", "cells_in_the_ending": 2, "outer_planes_before_relaxing": "K, Te₂ at 0.9 Å, Nd₂ at 2.0 Å, Te₂ at 3.0 Å", "on_the_relaxed_bare_face": "each element's outermost atom lies at a depth of 0.0 Å for K, 0.8 Å for Te and 2.1 Å for Nd", "hse06_gap_eV": 1.59, "r2scan_rvv10_gap_without_spin_orbit_coupling_eV": 1.52, "spin_orbit_coupling_included": true, "bare_ionisation_energy_eV": 4.41, "bare_electron_affinity_eV": 2.82}, "film": {"formula": "GeO2", "space_group": "P4_2/mnm", "lattice_lengths_A": [4.4, 4.4, 2.875], "face": "(100)", "cells_in_the_ending": 1, "outer_planes_before_relaxing": "O, Ge at 0.9 Å, O at 1.7 Å, O at 2.2 Å", "on_the_relaxed_bare_face": "each element's outermost atom lies at a depth of 0.0 Å for O and 1.0 Å for Ge", "note": "The lattice lengths are the unstrained crystal's, and the bare levels the strained film's.", "hse06_gap_eV": 3.75, "r2scan_rvv10_gap_without_spin_orbit_coupling_eV": 2.51, "spin_orbit_coupling_included": true, "bare_ionisation_energy_eV": 9.57, "bare_electron_affinity_eV": 5.82}, "fit": "6 cells of GeO₂(100) on 2 of KNdTe₂(10-11), with [001] along [01-1-1], in 75.6 Å² and 192 atoms; the film is strained by +2.1% and −2.5% in the plane and +0.3% along its normal", "values": {"valence_offset_eV": -3.42, "conduction_offset_eV": -1.26, "work_of_separation_J_per_m2": 0.56, "shortest_distance_across_A": 2.44, "interface_dipole_eV": 1.74, "alignment": "staggered (type II), with the lower conduction edge in GeO₂ and the higher valence edge in KNdTe₂"}, "standard_errors": {}, "definitions": {"valence_offset_eV": "The film's valence edge less the substrate's.", "conduction_offset_eV": "The film's conduction edge less the substrate's.", "work_of_separation_J_per_m2": "The energy to part the interface into two relaxed slabs, with the film still strained.", "shortest_distance_across_A": "The shortest distance between an atom of the substrate and one of the film.", "interface_dipole_eV": "How far joining raises the film's levels against the substrate's, from where a common vacuum level puts them."}, "search": ["the learned potential PET-MAD, with D3's dispersion, relaxed 32 placings, and has a work of separation of 0.60 J/m² for this one", "KNdTe₂(10-11) is made neutral by a partly filled outer plane, and ends, before relaxing and in 2 cells of its face, in K, Te₂ at 0.9 Å, Nd₂ at 2.0 Å, Te₂ at 3.0 Å", "GeO₂ ends, before relaxing and in one cell of its face, in O, Ge at 0.9 Å, O at 1.7 Å, O at 2.2 Å", "the potential has no spin, and was given La in place of Nd"], "other_endings": [], "bonding": "shortest distance across 2.44 Å (O–K, the film's atom first); contacts within 1.17 times their covalent radii and 0.7 Å of both atoms' shortest: O–K 4.0 per nm² at 2.44–3.04 Å, O–Nd 4.0 per nm² at 2.46–2.63 Å, Ge–Te 2.6 per nm² at 2.70–2.75 Å, Ge–K 1.3 per nm² at 3.03 Å", "structure": {"cell_A": [[-2.298, 8.223, 0.0], [-9.191, 0.0, 0.0], [0.0, 0.0, 56.0]], "symbols": "K Te Te Nd Nd Te Te K K Te Te Nd Nd Te Te K K Te Te Nd Nd Te Te K K Te Te Nd Nd Te Te K K Te Te Nd Nd Te Te K K Te Te Nd Nd Te Te K O Ge O O Ge O O Ge O O Ge O O Ge O O Ge O O Ge O O Ge O O Ge O O Ge O O Ge O O Ge O O Ge O O Ge O O Ge O O Ge O O Ge O O Ge O O Ge O O Ge O O Ge O O Ge O O Ge O O Ge O O Ge O O Ge O O Ge O O Ge O O Ge O O Ge O O Ge O O Ge O O Ge O O Ge O O Ge O O Ge O O Ge O O Ge O O Ge O O Ge O O Ge O O Ge O O Ge O O Ge O O Ge O O Ge O O Ge O O Ge O", "substrate_atoms": 48, "positions_from_the_learned_potential_A": [[-6.92, 4.52, 7.17], [-4.62, 6.84, 7.95], [-9.17, 6.9, 7.92], [-9.21, 0.3, 9.18], [-4.58, 0.35, 9.23], [-6.92, 2.47, 10.05], [-2.28, 2.41, 10.1], [-4.56, 4.93, 10.97], [-9.23, 4.95, 10.96], [-2.29, 7.38, 12.1], [-6.9, 7.37, 12.11], [-6.89, 1.22, 13.08], [-2.3, 1.22, 13.08], [-4.6, 3.18, 14.11], [-9.19, 3.18, 14.11], [-2.3, 5.65, 15.05], [-6.89, 5.65, 15.05], [-9.19, 8.12, 15.99], [-4.6, 8.12, 15.99], [-4.6, 1.86, 17.01], [-9.19, 1.86, 17.01], [-2.3, 3.83, 18.03], [-6.89, 3.83, 18.03], [-9.19, 6.3, 18.98], [-4.6, 6.3, 18.98], [-4.6, 0.54, 19.92], [-9.19, 0.54, 19.92], [-2.3, 2.51, 20.94], [-6.89, 2.51, 20.94], [-9.19, 4.47, 21.96], [-4.6, 4.47, 21.96], [-6.89, 6.94, 22.9], [-2.3, 6.94, 22.9], [-2.3, 1.19, 23.84], [-6.89, 1.19, 23.84], [-9.19, 3.15, 24.87], [-4.6, 3.15, 24.87], [-6.9, 5.05, 26.0], [-2.29, 5.06, 26.0], [-4.56, 7.53, 26.74], [-9.23, 7.56, 26.88], [-9.31, 1.73, 27.81], [-4.55, 1.8, 27.63], [-6.93, 3.45, 28.96], [-2.33, 3.76, 29.18], [-4.83, 5.73, 29.65], [-9.11, 5.54, 29.65], [-4.03, 0.27, 30.3], [-9.47, 4.54, 48.83], [-9.59, 3.02, 47.85], [-1.81, 4.02, 47.08], [-8.43, 3.37, 46.46], [-7.93, 5.01, 45.65], [-1.75, 2.53, 44.8], [-9.22, 4.59, 44.3], [-9.65, 2.96, 43.44], [-1.65, 4.07, 42.58], [-8.36, 3.38, 42.1], [-7.93, 5.01, 41.23], [-1.75, 2.53, 40.37], [-9.22, 4.59, 39.89], [-9.65, 2.96, 39.03], [-1.65, 4.07, 38.16], [-8.36, 3.38, 37.69], [-7.93, 5.01, 36.82], [-1.74, 2.53, 35.96], [-9.21, 4.61, 35.42], [-9.61, 2.98, 34.66], [-1.7, 4.02, 33.81], [-8.52, 3.33, 33.13], [-7.93, 5.1, 32.2], [-2.17, 2.4, 31.35], [-4.49, 3.17, 48.83], [-4.61, 1.65, 47.85], [-6.02, 2.65, 47.08], [-3.46, 2.0, 46.46], [-2.95, 3.64, 45.65], [-5.96, 1.16, 44.8], [-4.24, 3.21, 44.3], [-4.67, 1.59, 43.44], [-5.87, 2.7, 42.58], [-3.38, 2.01, 42.1], [-2.95, 3.64, 41.23], [-5.97, 1.16, 40.37], [-4.24, 3.22, 39.89], [-4.67, 1.59, 39.03], [-5.87, 2.7, 38.16], [-3.38, 2.01, 37.69], [-2.95, 3.64, 36.82], [-5.95, 1.17, 35.98], [-4.23, 3.24, 35.44], [-4.66, 1.59, 34.69], [-5.92, 2.67, 33.8], [-3.5, 1.94, 33.23], [-2.91, 3.62, 32.55], [-6.28, 1.1, 31.44], [-8.71, 1.8, 48.83], [-8.82, 0.28, 47.85], [-1.04, 1.28, 47.08], [-7.67, 0.63, 46.46], [-7.16, 2.27, 45.65], [-3.28, 8.01, 44.8], [-8.45, 1.84, 44.3], [-8.89, 0.22, 43.44], [-0.89, 1.33, 42.58], [-7.59, 0.64, 42.1], [-7.16, 2.27, 41.23], [-3.29, 8.01, 40.37], [-8.46, 1.84, 39.89], [-8.89, 0.22, 39.03], [-0.89, 1.33, 38.16], [-7.59, 0.64, 37.69], [-7.16, 2.27, 36.82], [-3.29, 8.0, 35.95], [-8.43, 1.83, 35.44], [-8.93, 0.17, 34.61], [-0.94, 1.35, 33.8], [-7.75, 0.6, 33.21], [-7.13, 2.29, 32.52], [-3.42, 8.06, 31.43], [-3.73, 0.43, 48.83], [-6.14, 7.13, 47.85], [-7.55, 8.13, 47.08], [-4.99, 7.49, 46.46], [-2.19, 0.9, 45.65], [-7.49, 6.64, 44.8], [-3.47, 0.47, 44.3], [-6.2, 7.07, 43.44], [-7.4, 8.18, 42.58], [-4.91, 7.5, 42.1], [-2.18, 0.9, 41.23], [-7.5, 6.64, 40.37], [-3.48, 0.47, 39.89], [-6.2, 7.07, 39.03], [-7.4, 8.18, 38.16], [-4.91, 7.5, 37.69], [-2.18, 0.9, 36.82], [-7.5, 6.64, 35.94], [-3.44, 0.46, 35.45], [-6.22, 7.05, 34.57], [-5.19, 0.0, 33.85], [-5.06, 7.47, 33.11], [-2.07, 0.89, 32.51], [-7.45, 6.8, 31.67], [-10.24, 7.29, 48.83], [-10.36, 5.76, 47.85], [-2.57, 6.76, 47.08], [-9.2, 6.12, 46.46], [-8.7, 7.76, 45.65], [-2.51, 5.27, 44.8], [-9.98, 7.33, 44.3], [-10.42, 5.7, 43.44], [-2.42, 6.81, 42.58], [-9.12, 6.13, 42.1], [-8.69, 7.75, 41.23], [-2.52, 5.27, 40.37], [-9.99, 7.33, 39.89], [-10.42, 5.7, 39.03], [-2.42, 6.81, 38.16], [-9.12, 6.13, 37.69], [-8.69, 7.75, 36.82], [-2.53, 5.27, 35.94], [-9.98, 7.31, 35.42], [-10.46, 5.71, 34.57], [-2.53, 6.77, 33.7], [-9.28, 6.12, 33.12], [-8.65, 7.81, 32.52], [-2.54, 5.02, 31.48], [-5.26, 5.91, 48.83], [-5.38, 4.39, 47.85], [-6.79, 5.39, 47.08], [-4.22, 4.74, 46.46], [-3.72, 6.39, 45.65], [-6.73, 3.9, 44.8], [-5.0, 5.96, 44.3], [-5.44, 4.33, 43.44], [-6.63, 5.44, 42.58], [-4.14, 4.75, 42.1], [-3.71, 6.38, 41.23], [-6.73, 3.9, 40.37], [-5.01, 5.96, 39.89], [-5.44, 4.33, 39.03], [-6.63, 5.44, 38.16], [-4.14, 4.75, 37.69], [-3.71, 6.38, 36.82], [-6.74, 3.9, 35.94], [-5.0, 5.95, 35.41], [-5.47, 4.34, 34.59], [-6.73, 5.4, 33.72], [-4.3, 4.67, 33.12], [-3.74, 6.35, 32.11], [-6.91, 3.72, 31.4]], "relaxed_positions_A": [[-6.92, 4.52, 7.17], [-4.62, 6.84, 7.95], [-9.17, 6.9, 7.92], [-9.21, 0.3, 9.18], [-4.58, 0.35, 9.23], [-6.92, 2.47, 10.05], [-2.28, 2.41, 10.1], [-4.56, 4.93, 10.97], [-9.23, 4.95, 10.96], [-2.29, 7.38, 12.1], [-6.9, 7.37, 12.11], [-6.89, 1.22, 13.08], [-2.3, 1.22, 13.08], [-4.6, 3.18, 14.11], [-9.19, 3.18, 14.11], [-2.3, 5.65, 15.05], [-6.89, 5.65, 15.05], [-9.19, 8.12, 15.99], [-4.6, 8.12, 15.99], [-4.6, 1.86, 17.01], [-9.19, 1.86, 17.01], [-2.3, 3.83, 18.03], [-6.89, 3.83, 18.03], [-9.19, 6.3, 18.98], [-4.6, 6.3, 18.98], [-4.6, 0.54, 19.92], [-9.19, 0.54, 19.92], [-2.3, 2.51, 20.94], [-6.89, 2.51, 20.94], [-9.19, 4.47, 21.96], [-4.6, 4.47, 21.96], [-6.89, 6.94, 22.9], [-2.3, 6.94, 22.9], [-2.3, 1.19, 23.84], [-6.89, 1.19, 23.84], [-9.19, 3.15, 24.87], [-4.6, 3.15, 24.87], [-6.9, 5.04, 26.0], [-2.28, 5.02, 26.02], [-4.54, 7.55, 26.68], [-9.24, 7.57, 26.83], [-9.29, 1.72, 27.82], [-4.56, 1.82, 27.62], [-6.94, 3.47, 28.81], [-2.31, 3.72, 29.08], [-4.78, 5.67, 29.52], [-9.14, 5.54, 29.6], [-4.02, 0.18, 30.18], [-9.48, 4.5, 48.7], [-9.6, 2.97, 47.72], [-1.82, 3.97, 46.95], [-8.44, 3.33, 46.34], [-7.94, 4.97, 45.52], [-1.76, 2.48, 44.67], [-9.22, 4.54, 44.17], [-9.66, 2.91, 43.32], [-1.66, 4.02, 42.45], [-8.36, 3.34, 41.97], [-7.93, 4.97, 41.11], [-1.76, 2.48, 40.24], [-9.23, 4.54, 39.77], [-9.66, 2.91, 38.9], [-1.66, 4.02, 38.04], [-8.36, 3.34, 37.56], [-7.93, 4.97, 36.7], [-1.74, 2.48, 35.85], [-9.21, 4.56, 35.32], [-9.6, 2.93, 34.53], [-1.7, 3.97, 33.71], [-8.5, 3.28, 33.01], [-7.97, 5.04, 32.04], [-2.17, 2.36, 31.24], [-4.5, 3.13, 48.7], [-4.62, 1.6, 47.72], [-6.03, 2.6, 46.95], [-3.46, 1.96, 46.34], [-2.96, 3.6, 45.52], [-5.97, 1.11, 44.67], [-4.24, 3.17, 44.17], [-4.68, 1.54, 43.32], [-5.87, 2.65, 42.45], [-3.38, 1.97, 41.97], [-2.95, 3.59, 41.11], [-5.97, 1.11, 40.24], [-4.25, 3.17, 39.77], [-4.68, 1.54, 38.9], [-5.87, 2.65, 38.04], [-3.38, 1.97, 37.56], [-2.95, 3.59, 36.7], [-5.95, 1.12, 35.87], [-4.24, 3.19, 35.33], [-4.66, 1.54, 34.56], [-5.92, 2.62, 33.69], [-3.48, 1.9, 33.13], [-2.91, 3.58, 32.44], [-6.24, 1.04, 31.34], [-8.71, 1.76, 48.7], [-8.83, 0.23, 47.72], [-1.05, 1.23, 46.95], [-7.68, 0.58, 46.34], [-7.17, 2.23, 45.52], [-3.29, 7.96, 44.67], [-8.46, 1.8, 44.17], [-8.89, 0.17, 43.32], [-0.89, 1.28, 42.45], [-7.6, 0.6, 41.97], [-7.17, 2.22, 41.11], [-3.29, 7.96, 40.24], [-8.46, 1.8, 39.77], [-8.89, 0.17, 38.9], [-0.89, 1.28, 38.04], [-7.6, 0.6, 37.56], [-7.17, 2.22, 36.7], [-3.28, 7.96, 35.85], [-8.43, 1.78, 35.34], [-8.93, 0.11, 34.48], [-0.94, 1.3, 33.7], [-7.75, 0.56, 33.1], [-7.12, 2.24, 32.38], [-3.4, 8.01, 31.33], [-3.74, 0.38, 48.7], [-6.15, 7.08, 47.72], [-7.56, 8.09, 46.95], [-4.99, 7.44, 46.34], [-2.19, 0.86, 45.52], [-7.5, 6.59, 44.67], [-3.48, 0.43, 44.17], [-6.21, 7.02, 43.32], [-7.41, 8.13, 42.45], [-4.92, 7.45, 41.97], [-2.19, 0.85, 41.11], [-7.51, 6.59, 40.24], [-3.48, 0.43, 39.77], [-6.21, 7.02, 38.9], [-7.41, 8.13, 38.04], [-4.92, 7.45, 37.56], [-2.19, 0.85, 36.7], [-7.49, 6.59, 35.84], [-3.44, 0.4, 35.34], [-6.22, 6.98, 34.43], [-5.19, -0.06, 33.75], [-5.06, 7.42, 33.0], [-2.06, 0.85, 32.39], [-7.42, 6.74, 31.59], [-10.25, 7.24, 48.7], [-10.36, 5.71, 47.72], [-2.58, 6.71, 46.95], [-9.21, 6.07, 46.34], [-8.7, 7.71, 45.52], [-2.52, 5.22, 44.67], [-9.99, 7.28, 44.17], [-10.42, 5.65, 43.32], [-2.43, 6.76, 42.45], [-9.13, 6.08, 41.97], [-8.7, 7.71, 41.11], [-2.53, 5.22, 40.24], [-9.99, 7.28, 39.77], [-10.42, 5.65, 38.9], [-2.43, 6.76, 38.04], [-9.13, 6.08, 37.56], [-8.7, 7.71, 36.7], [-2.52, 5.22, 35.84], [-9.99, 7.27, 35.33], [-10.46, 5.67, 34.45], [-2.53, 6.73, 33.61], [-9.28, 6.07, 33.04], [-8.65, 7.76, 32.41], [-2.51, 4.97, 31.38], [-5.27, 5.87, 48.7], [-5.38, 4.34, 47.72], [-6.79, 5.34, 46.95], [-4.23, 4.7, 46.34], [-3.72, 6.34, 45.52], [-6.73, 3.85, 44.67], [-5.01, 5.91, 44.17], [-5.45, 4.28, 43.32], [-6.64, 5.39, 42.45], [-4.15, 4.71, 41.97], [-3.72, 6.34, 41.11], [-6.74, 3.85, 40.24], [-5.02, 5.91, 39.77], [-5.45, 4.28, 38.9], [-6.64, 5.39, 38.04], [-4.15, 4.71, 37.56], [-3.72, 6.34, 36.7], [-6.73, 3.85, 35.84], [-5.01, 5.9, 35.31], [-5.48, 4.29, 34.46], [-6.74, 5.34, 33.61], [-4.3, 4.61, 33.02], [-3.76, 6.29, 31.94], [-6.91, 3.67, 31.26]], "largest_force_eV_per_A": 0.141}, "notes_on_the_results": {"warnings": ["KNdTe₂'s bare levels, and so the dipole, are those of its partly filled plane, and may be far from a real surface's. So may the line-up, where the crystals hardly bond."]}, "run_times": ["structure search with the learned potential PET-MAD and D3 (192 atoms): 801 s on 16 vCPUs (AMD EPYC).", "r²SCAN+rVV10 potentials and edges of a bulk crystal in our DFT code, 2 runs (4 to 6 atoms): 4 to 5 s each on 16 vCPUs (AMD EPYC).", "HSE06 band edges of a bulk crystal in our DFT code (4 atoms): 37 s on 16 vCPUs (AMD EPYC).", "HSE06 band edges of a bulk crystal in our DFT code (6 atoms): 5 s on 16 vCPUs (AMD EPYC).", "r²SCAN+rVV10 relaxation of a slab in our DFT code, 3 runs (48 to 192 atoms): 104 to 1,224 s each on 16 vCPUs (AMD EPYC).", "r²SCAN+rVV10 single point of a slab in our DFT code (192 atoms): 307 s on 60 vCPUs (Intel Xeon).", "r²SCAN+rVV10 single point of a slab in our DFT code, 2 runs (48 to 144 atoms): 54 to 166 s each on 16 vCPUs (AMD EPYC)."]}